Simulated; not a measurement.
{"material": "F-43m CdS(111)A on R3m MoS₂(0001)", "family": "junctions of semiconductors and insulators", "design": {"substrate": "MoS2 R3m", "film": "CdS F-43m", "fit": 1}, "method": "One abrupt interface between two stoichiometric slabs in vacuum, at 0 K, with the film strained to the substrate. Indices are on the axes of each space group's standard setting. Each crystal was relaxed beforehand in r²SCAN+rVV10 in VASP. The learned potential PET-MAD ranked its faces and endings, and with D3 chose the arrangement, and but for magnetic metals and some other magnets set the film's thinning and inner displacements and each slab's far face, which DFT holds as they are. r²SCAN+rVV10 in our DFT code (PAW, 480 eV, dipole correction) relaxed up to 6 Å on each side of the interface, and the same atoms of each slab alone, for up to three pairs of endings. The values are those of the pair with the highest work of separation less the cost of its two cuts, which is the potential's less what the bare slabs gain in DFT. Band edges are those of the unstrained bulk crystals in HSE06, plus any spin–orbit shift from r²SCAN in VASP, lined up by the atoms' potentials in each slab's middle, and followed to the interface along any field there.", "check_against_measurements": {"summary": "The valence offsets were compared with published measurements on 103 pairs, whatever face was measured, and the conduction offsets on 40, many of them derived from measured gaps. They were 0.91 and 0.93 eV off (root mean square). Half of the valence offsets were within 0.38 eV, but 19 missed by over 1 eV, and the worst by 3.9 eV. Sorted afterwards, those with a face that is said to be made neutral by a partly filled plane, or with a warning of a field, did no better than predicting no change, and those with a gap of over 6 eV were about 1.2 eV off. The work and the dipole are unchecked. About a fifth of the library was added after this comparison: most of its magnets, ordered alloys and semimetals, every crystal of over 24 atoms, and those with Pr, Nd or a noble gas.", "properties": {"valence offset": {"bar": "missed, with a mean error in a change of 0.92 eV, against a bar of 0.35 and 1.76 for predicting no change", "least_change_taken_as_resolved": "0.95 eV"}, "conduction offset": {"bar": "missed, with a mean error in a change of 0.70 eV, against a bar of 0.35 and 1.42 for predicting no change", "least_change_taken_as_resolved": "0.95 eV"}}}, "known_limit": "Our DFT code often warns that a k-mesh, which is shifted off Γ, lacks the crystal's symmetry. For 107 bulk crystals with that warning, the HSE06 gaps were within 0.1 eV of VASP's. Its effect on the slabs is untested.", "warnings": ["Nothing tests how far the two crystals would react in time, or whether this interface could be grown. Other faces, endings or oxygen contents can give very different values."], "caution": "Some of these results are doubtful; see the notes after them.", "substrate": {"formula": "MoS2", "space_group": "R3m", "lattice_lengths_A": [3.178, 3.178, 18.608], "face": "(0001)", "cells_in_the_ending": 1, "outer_planes_before_relaxing": "S, Mo at 1.6 Å", "on_the_relaxed_bare_face": "each element's outermost atom lies at a depth of 0.0 Å for S and 1.6 Å for Mo", "hse06_gap_eV": 1.41, "r2scan_rvv10_gap_without_spin_orbit_coupling_eV": 1.02, "spin_orbit_coupling_included": true, "bare_ionisation_energy_eV": 5.74, "bare_electron_affinity_eV": 4.33}, "film": {"formula": "CdS", "space_group": "F-43m", "lattice_lengths_A": [5.862, 5.862, 5.862], "face": "(111)A", "cells_in_the_ending": 4, "outer_planes_before_relaxing": "Cd₃, S₄ at 0.8 Å", "on_the_relaxed_bare_face": "each element's outermost atom lies at a depth of 0.0 Å for Cd and 0.1 Å for S", "note": "The lattice lengths are the unstrained crystal's, and the bare levels the strained film's.", "hse06_gap_eV": 2.11, "r2scan_rvv10_gap_without_spin_orbit_coupling_eV": 1.5, "spin_orbit_coupling_included": true, "bare_ionisation_energy_eV": 5.96, "bare_electron_affinity_eV": 3.85}, "fit": "4 cells of CdS(111)A on 7 of MoS₂(0001), with [01-1] along [41-50], in 61.2 Å² and 140 atoms; the film is strained by +1.4% and +1.4% in the plane and −1.4% along its normal", "values": {"valence_offset_eV": -0.03, "conduction_offset_eV": 0.66, "work_of_separation_J_per_m2": 0.36, "shortest_distance_across_A": 3.16, "interface_dipole_eV": 0.19, "alignment": "between types I and II, as the two valence edges are nearly level"}, "standard_errors": {}, "definitions": {"valence_offset_eV": "The film's valence edge less the substrate's.", "conduction_offset_eV": "The film's conduction edge less the substrate's.", "work_of_separation_J_per_m2": "The energy to part the interface into two relaxed slabs, with the film still strained.", "shortest_distance_across_A": "The shortest distance between an atom of the substrate and one of the film.", "interface_dipole_eV": "How far joining raises the film's levels against the substrate's, from where a common vacuum level puts them."}, "search": ["the learned potential PET-MAD, with D3's dispersion, relaxed 32 placings of 2 pairs of endings, and has a work of separation of 0.38 J/m² for this one", "MoS₂ ends, before relaxing and in one cell of its face, in S, Mo at 1.6 Å", "CdS(111)A is made neutral by a partly filled outer plane, and ends, before relaxing and in 4 cells of its face, in Cd₃, S₄ at 0.8 Å"], "other_endings": ["in the same DFT with CdS ending in S, Cd₄ at 2.5 Å, which ranks 0.30 J/m² behind: valence offset −1.21 eV, conduction offset −0.51 eV, dipole −0.34 eV and work of separation 0.15 J/m², with a bare ionisation energy of 6.61 eV for CdS and S–S nearest across (its joined cell's furthest atom, of S, moved 2.65 Å; less sure, for a field in a slab, a rearranged joined cell and a rearranged bare slab)"], "bonding": "shortest distance across 3.16 Å (Cd–S, the film's atom first); contacts within 1.17 times their covalent radii and 0.7 Å of both atoms' shortest: none", "structure": {"cell_A": [[-1.589, 8.256, 0.0], [-6.355, -5.504, 0.0], [0.0, 0.0, 60.48]], "symbols": "S Mo S S Mo S S Mo S S Mo S S Mo S S Mo S S Mo S S Mo S S Mo S S Mo S S Mo S S Mo S S Mo S S Mo S S Mo S S Mo S S Mo S S Mo S S Mo S S Mo S S Mo S S Mo S S Mo S S Mo S S Mo S S Mo S S Mo S S Mo S Cd S S S S Cd Cd Cd Cd S S S S Cd Cd Cd Cd S S S S Cd Cd Cd Cd S S S S Cd Cd Cd Cd S S S S Cd Cd Cd Cd S S S S Cd Cd Cd Cd S S S S Cd Cd Cd", "substrate_atoms": 84, "positions_from_the_learned_potential_A": [[-3.18, -1.83, 7.31], [-3.18, 0.01, 8.87], [-3.18, -1.82, 10.42], [-4.77, -2.75, 13.45], [-4.77, -0.92, 15.01], [-4.77, -2.75, 16.56], [-4.77, -0.92, 19.66], [-3.18, -1.83, 21.21], [-4.77, -0.92, 22.77], [-3.18, -1.82, 25.79], [-3.17, 0.01, 27.35], [-3.18, -1.83, 28.9], [-4.77, 0.93, 7.31], [-4.77, 2.76, 8.87], [-4.77, 0.93, 10.42], [-6.36, 0.0, 13.45], [-6.36, 1.83, 15.01], [-6.36, 0.0, 16.56], [-6.36, 1.83, 19.66], [-4.77, 0.92, 21.21], [-6.36, 1.83, 22.77], [-4.77, 0.92, 25.8], [-4.77, 2.76, 27.35], [-4.77, 0.92, 28.9], [-1.59, 0.93, 7.31], [-1.59, 2.76, 8.87], [-1.59, 0.93, 10.42], [-3.18, 0.0, 13.45], [-3.18, 1.83, 15.01], [-3.18, 0.0, 16.56], [-3.18, 1.83, 19.66], [-1.59, 0.92, 21.21], [-3.18, 1.83, 22.77], [-1.59, 0.92, 25.78], [-1.59, 2.76, 27.33], [-1.58, 0.94, 28.89], [-3.18, 3.68, 7.31], [-3.18, 5.51, 8.87], [-3.18, 3.68, 10.42], [-4.77, 2.75, 13.45], [-4.77, 4.59, 15.01], [-4.77, 2.75, 16.56], [-4.77, 4.59, 19.66], [-3.18, 3.67, 21.21], [-4.77, 4.59, 22.77], [-3.19, 3.68, 25.79], [-3.19, 5.51, 27.35], [-3.17, 3.67, 28.9], [-6.36, 3.68, 7.31], [-4.77, -2.74, 8.87], [-6.36, 3.68, 10.42], [-0.0, 0.0, 13.45], [-6.36, -3.67, 15.01], [-7.94, 2.75, 16.56], [-6.36, -3.67, 19.66], [-6.36, 3.67, 21.21], [-6.36, -3.67, 22.77], [-6.35, 3.68, 25.79], [-4.77, -2.74, 27.34], [-6.35, 3.69, 28.9], [-6.36, -1.83, 7.31], [-6.36, 0.01, 8.87], [-6.36, -1.82, 10.42], [-1.59, 2.75, 13.45], [-1.59, 4.59, 15.01], [-1.59, 2.75, 16.56], [-1.59, 4.59, 19.66], [-6.36, -1.83, 21.21], [-1.59, 4.59, 22.77], [-6.36, -1.82, 25.78], [-6.36, 0.01, 27.35], [-6.37, -1.83, 28.89], [-1.59, 6.43, 7.31], [-0.0, 0.01, 8.87], [-1.59, 6.43, 10.42], [-3.18, 5.5, 13.45], [-1.59, -0.92, 15.01], [-3.18, 5.5, 16.56], [-1.59, -0.92, 19.66], [-1.59, 6.42, 21.21], [-1.59, -0.92, 22.77], [-1.6, 6.43, 25.79], [-0.0, 0.01, 27.34], [-1.6, 6.43, 28.9], [-7.22, -0.23, 53.17], [-2.46, 0.69, 52.4], [-6.46, 1.96, 52.24], [-5.7, -1.98, 52.23], [-3.15, 4.84, 52.23], [-1.73, 2.79, 51.33], [-5.64, 4.35, 51.64], [-4.64, 0.27, 51.33], [-2.59, 7.26, 51.33], [-1.66, 2.99, 48.81], [-5.64, 4.36, 49.03], [-4.84, 0.24, 48.81], [-2.46, 7.12, 48.82], [-7.22, -0.22, 48.09], [-3.25, -1.6, 48.09], [-4.05, 2.53, 48.09], [-6.43, -4.35, 48.09], [-7.22, -0.22, 45.55], [-3.25, -1.6, 45.55], [-4.05, 2.53, 45.55], [-6.43, -4.35, 45.55], [-6.43, 2.07, 44.76], [-2.46, 0.7, 44.76], [-3.25, 4.82, 44.76], [-5.64, -2.06, 44.76], [-6.43, 2.07, 42.21], [-2.46, 0.7, 42.21], [-3.25, 4.82, 42.21], [-5.64, -2.05, 42.21], [-5.64, 4.37, 41.42], [-1.66, 2.99, 41.42], [-2.46, 7.12, 41.42], [-4.84, 0.24, 41.42], [-5.64, 4.37, 38.88], [-1.66, 2.99, 38.88], [-2.46, 7.12, 38.88], [-4.84, 0.24, 38.88], [-3.25, -1.6, 38.08], [-7.22, -0.22, 38.08], [-6.43, -4.35, 38.08], [-4.05, 2.53, 38.08], [-3.24, -1.6, 35.54], [-7.22, -0.24, 35.56], [-6.43, -4.35, 35.56], [-4.04, 2.53, 35.56], [-2.45, 0.71, 34.71], [-6.42, 2.06, 34.81], [-5.64, -2.07, 34.71], [-3.23, 4.8, 34.71], [-2.4, 0.84, 32.19], [-6.43, 2.05, 32.25], [-5.77, -2.1, 32.19], [-3.14, 4.68, 32.19], [-5.58, 4.47, 31.99], [-4.74, 0.12, 31.97], [-2.59, 7.07, 32.0]], "relaxed_positions_A": [[-3.18, -1.83, 7.31], [-3.18, 0.01, 8.87], [-3.18, -1.82, 10.42], [-4.77, -2.75, 13.45], [-4.77, -0.92, 15.01], [-4.77, -2.75, 16.56], [-4.77, -0.92, 19.66], [-3.18, -1.83, 21.21], [-4.77, -0.92, 22.77], [-3.18, -1.82, 25.82], [-3.17, 0.01, 27.37], [-3.18, -1.83, 28.93], [-4.77, 0.93, 7.31], [-4.77, 2.76, 8.87], [-4.77, 0.93, 10.42], [-6.36, 0.0, 13.45], [-6.36, 1.83, 15.01], [-6.36, 0.0, 16.56], [-6.36, 1.83, 19.66], [-4.77, 0.92, 21.21], [-6.36, 1.83, 22.77], [-4.77, 0.93, 25.82], [-4.77, 2.76, 27.37], [-4.77, 0.92, 28.93], [-1.59, 0.93, 7.31], [-1.59, 2.76, 8.87], [-1.59, 0.93, 10.42], [-3.18, 0.0, 13.45], [-3.18, 1.83, 15.01], [-3.18, 0.0, 16.56], [-3.18, 1.83, 19.66], [-1.59, 0.92, 21.21], [-3.18, 1.83, 22.77], [-1.59, 0.92, 25.81], [-1.59, 2.76, 27.35], [-1.58, 0.93, 28.91], [-3.18, 3.68, 7.31], [-3.18, 5.51, 8.87], [-3.18, 3.68, 10.42], [-4.77, 2.75, 13.45], [-4.77, 4.59, 15.01], [-4.77, 2.75, 16.56], [-4.77, 4.59, 19.66], [-3.18, 3.67, 21.21], [-4.77, 4.59, 22.77], [-3.19, 3.68, 25.81], [-3.18, 5.51, 27.37], [-3.17, 3.67, 28.92], [-6.36, 3.68, 7.31], [-4.77, -2.74, 8.87], [-6.36, 3.68, 10.42], [0.0, 0.0, 13.45], [-6.36, -3.67, 15.01], [-7.94, 2.75, 16.56], [-6.36, -3.67, 19.66], [-6.36, 3.67, 21.21], [-6.36, -3.67, 22.77], [-6.36, 3.68, 25.82], [-4.77, -2.74, 27.36], [-6.36, 3.69, 28.92], [-6.36, -1.83, 7.31], [-6.36, 0.01, 8.87], [-6.36, -1.82, 10.42], [-1.59, 2.75, 13.45], [-1.59, 4.59, 15.01], [-1.59, 2.75, 16.56], [-1.59, 4.59, 19.66], [-6.36, -1.83, 21.21], [-1.59, 4.59, 22.77], [-6.36, -1.82, 25.8], [-6.36, 0.01, 27.37], [-6.37, -1.83, 28.91], [-1.59, 6.43, 7.31], [-0.0, 0.01, 8.87], [-1.59, 6.43, 10.42], [-3.18, 5.5, 13.45], [-1.59, -0.92, 15.01], [-3.18, 5.5, 16.56], [-1.59, -0.92, 19.66], [-1.59, 6.42, 21.21], [-1.59, -0.92, 22.77], [-1.6, 6.43, 25.82], [-0.0, 0.01, 27.37], [-1.6, 6.43, 28.93], [-7.22, -0.24, 53.18], [-2.45, 0.68, 52.4], [-6.46, 1.95, 52.25], [-5.7, -2.0, 52.24], [-3.14, 4.82, 52.24], [-1.72, 2.78, 51.34], [-5.63, 4.34, 51.65], [-4.64, 0.25, 51.33], [-2.58, 7.25, 51.34], [-1.66, 2.97, 48.82], [-5.63, 4.35, 49.04], [-4.83, 0.23, 48.82], [-2.46, 7.11, 48.83], [-7.22, -0.23, 48.1], [-3.25, -1.61, 48.1], [-4.04, 2.52, 48.1], [-6.43, -4.36, 48.1], [-7.22, -0.23, 45.56], [-3.25, -1.61, 45.56], [-4.04, 2.52, 45.56], [-6.43, -4.36, 45.56], [-6.43, 2.06, 44.77], [-2.45, 0.68, 44.77], [-3.25, 4.81, 44.77], [-5.63, -2.07, 44.77], [-6.43, 2.06, 42.22], [-2.45, 0.68, 42.22], [-3.25, 4.81, 42.22], [-5.63, -2.07, 42.22], [-5.63, 4.35, 41.43], [-1.66, 2.98, 41.43], [-2.45, 7.1, 41.43], [-4.84, 0.22, 41.43], [-5.63, 4.35, 38.88], [-1.66, 2.98, 38.88], [-2.45, 7.1, 38.88], [-4.84, 0.22, 38.88], [-3.25, -1.61, 38.09], [-7.22, -0.23, 38.09], [-6.43, -4.36, 38.09], [-4.04, 2.52, 38.09], [-3.24, -1.61, 35.54], [-7.21, -0.24, 35.56], [-6.42, -4.36, 35.56], [-4.04, 2.52, 35.56], [-2.45, 0.71, 34.72], [-6.42, 2.06, 34.81], [-5.64, -2.08, 34.73], [-3.23, 4.8, 34.72], [-2.4, 0.85, 32.19], [-6.43, 2.05, 32.23], [-5.77, -2.11, 32.19], [-3.14, 4.69, 32.18], [-5.58, 4.47, 31.99], [-4.74, 0.12, 31.98], [-2.6, 7.08, 32.0]], "largest_force_eV_per_A": 0.031}, "notes_on_the_results": {"warnings": ["The slab of CdS carries a field, by which its levels are put 0.23 eV higher at the interface than in its middle. The values are less sure for that.", "CdS's bare levels, and so the dipole, are those of its partly filled plane, and may be far from a real surface's. So may the line-up, where the crystals hardly bond."]}, "run_times": ["structure search with the learned potential PET-MAD and D3 (140 atoms): 323 s on 16 vCPUs (Intel Xeon).", "r²SCAN+rVV10 potentials and edges of a bulk crystal in our DFT code, 2 runs (2 to 3 atoms): 9 to 13 s each on 16 vCPUs (AMD EPYC, Intel Xeon).", "HSE06 band edges of a bulk crystal in our DFT code, 2 runs (2 to 3 atoms): 7 to 17 s each on 16 vCPUs (AMD EPYC, Intel Xeon).", "r²SCAN+rVV10 relaxation of a slab in our DFT code, 6 runs (56 to 140 atoms): 33 to 900 s each on 16 vCPUs (AMD EPYC, Intel Xeon).", "r²SCAN+rVV10 single point of a slab in our DFT code, 5 runs (56 to 140 atoms): 74 to 518 s each on 16 vCPUs (AMD EPYC, Intel Xeon)."]}